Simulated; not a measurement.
{"property": "segregation of a dopant, solute or vacancy to a planar fault", "host": "AlN", "host_structure": "wurtzite", "fault": "I2 stacking fault on (0 0 0 1)", "guest": "B on a site of Al, neutral", "series": ["Guests on sites of Al at the I2 stacking fault on (0 0 0 1) in wurtzite AlN"], "definition": "A segregation energy is that of the cell with the guest at a site, less that with it at the reference, 12.2 Å from the fault's middle. A negative one means that the fault binds the guest. The record is for this charge alone, which needn't be the stable one.", "method": "r²SCAN in our DFT code, with plane waves and PAW, in a fixed periodic cell of 240 sites, in which the faults lie 25 Å apart and the guest 10.8 Å from its images. The learned potential PET-MAD, which knows no charge, relaxed 24 starts, with the guest or its neighbours pushed off each site. r²SCAN relaxed every atom, from each ideal site, shaken and without symmetry. The plane waves faded out smoothly about a cutoff of 510 eV, with Gaussian smearing of 0.01 eV, and energies are taken to zero width. The k-mesh was 2×2×1, shifted off Γ. Our DFT code's search for lower electronic states ran on each final structure, and included magnetic ones. HSE06 and PBEsol repeated the main sites as single points on r²SCAN's structures, at 480 and 480 eV. The structures were scaled by 1.002 for PBEsol, which brings the pure host to that functional's own volume. As one of a random few per cent, r²SCAN's single points were repeated in VASP 6.6.1, at 520 eV and from our DFT code's moments. There is no spin–orbit coupling, and no vibration or temperature. Neighbours are listed out to 2.30 Å, or to 1.22 times the nearest one's distance if that is more.", "known_errors": "No segregation energy has been checked against a measurement. Wider or longer cells moved ten guests' energies by 0.003 eV (3%) on average, and at most by 0.019. A search with about three times the starts, and harder shakes, changed one of 32 cases drawn at random by over 0.01 eV: an interstitial H, by 0.08. None of those guests had a lone pair.", "segregation_energy_on_the_site_nearest_the_fault's_middle_eV": {"r2SCAN": 0.083, "HSE06": 0.09, "PBEsol": 0.089, "r2SCAN in VASP": 0.079}, "agreement": "The methods agree on the sign. They span 0.011, or 13% of their mean size.", "lowest_site_near_the_fault": {"height_ang": -4.71, "segregation_energy_eV": {"r2SCAN": -0.004, "HSE06": -0.004, "PBEsol": -0.004, "r2SCAN in VASP": -0.005}}, "sites": [{"height_ang": 0.3, "segregation_energy_eV": {"r2SCAN": 0.083, "HSE06": 0.09, "PBEsol": 0.089, "r2SCAN in VASP": 0.079}, "r2SCAN": {"without_the_guest": {"stacking": "cubic", "neighbours_ang": "3 N at 1.894, 1 N at 1.908", "bader_charge_e": 2.49}, "neighbours_ang": "3 N at 1.683, 1 N at 1.691", "move_off_the_site_ang": 0.01, "bader_charge_e": 2.16, "gap_on_a_mesh_that_misses_the_band_edges_eV": 4.78}}, {"height_ang": -2.22, "segregation_energy_eV": {"r2SCAN": 0.065, "HSE06": 0.068, "PBEsol": 0.065, "r2SCAN in VASP": 0.064}, "r2SCAN": {"without_the_guest": {"stacking": "cubic", "neighbours_ang": "3 N at 1.890, 1 N at 1.909", "bader_charge_e": 2.5}, "neighbours_ang": "4 N at 1.680", "move_off_the_site_ang": 0.03, "bader_charge_e": 2.17, "gap_on_a_mesh_that_misses_the_band_edges_eV": 4.78}}, {"height_ang": 2.81, "segregation_energy_eV": {"r2SCAN": 0.013}, "r2SCAN": {"without_the_guest": {"stacking": "hexagonal", "neighbours_ang": "4 N at 1.894", "bader_charge_e": 2.5}, "neighbours_ang": "1 N at 1.661, 3 N at 1.688", "move_off_the_site_ang": 0.02, "bader_charge_e": 2.16, "gap_on_a_mesh_that_misses_the_band_edges_eV": 4.79}}, {"height_ang": -4.71, "segregation_energy_eV": {"r2SCAN": -0.004, "HSE06": -0.004, "PBEsol": -0.004, "r2SCAN in VASP": -0.005}, "r2SCAN": {"without_the_guest": {"stacking": "hexagonal", "neighbours_ang": "3 N at 1.890, 1 N at 1.896", "bader_charge_e": 2.5}, "neighbours_ang": "1 N at 1.653, 3 N at 1.685", "move_off_the_site_ang": 0.04, "bader_charge_e": 2.17, "gap_on_a_mesh_that_misses_the_band_edges_eV": 4.78}}, {"height_ang": 10.29, "segregation_energy_eV": {"r2SCAN": 0.0}, "r2SCAN": {"without_the_guest": {"stacking": "hexagonal", "neighbours_ang": "3 N at 1.890, 1 N at 1.896", "bader_charge_e": 2.5}, "neighbours_ang": "1 N at 1.651, 3 N at 1.686", "move_off_the_site_ang": 0.04, "bader_charge_e": 2.18, "gap_on_a_mesh_that_misses_the_band_edges_eV": 4.79}}, {"height_ang": -12.18, "role": "the reference", "stands_at_eV": 0.0, "r2SCAN": {"without_the_guest": {"stacking": "hexagonal", "neighbours_ang": "3 N at 1.890, 1 N at 1.896", "bader_charge_e": 2.5}, "neighbours_ang": "1 N at 1.651, 3 N at 1.686", "move_off_the_site_ang": 0.04, "bader_charge_e": 2.18, "gap_on_a_mesh_that_misses_the_band_edges_eV": 4.78}}], "change_in_the_fault's_energy_for_each_percent_of_those_sites_mJ_per_m2": {"about": "It's an estimate for dilute guests spread at random, with no segregation. One part sums the energies on the 4 atomic planes of Al nearest the fault, and is uncertain by about 0.4, from the reference alone. The other is from the fault's own stress, as each per cent changes the lattice by −0.16%, taken as alike along all axes.", "r2SCAN": -1.6, "its_parts": {"from_the_sites": 3.0, "from_the_lattice": -4.6}}, "relaxation_volume_at_the_reference_from_the_cell's_pressure_r2SCAN_ang3": -10.0, "clean_fault_r2SCAN": {"energy_mJ_per_m2": 210, "expansion_along_the_normal_ang": 0.069, "volume_for_each_site_ang3": 10.44}, "perfect_crystal_r2SCAN": {"space_group": "P6_3mc (186)", "unstrained_cell_to_which_the_indices_refer": {"a_ang": 3.107, "b_ang": 3.107, "c_ang": 4.979, "alpha": 90.0, "beta": 90.0, "gamma": 120.0}, "bulk_modulus_at_fixed_shape_and_sites_GPa": 211, "unstrained_gap_eV": 4.91}, "structures_r2SCAN": {"about": "The atoms are those nearest the guest, in Å from it, with z along the fault's normal.", "cell_ang": [[9.321, -5.382, 0.0], [0.0, 10.763, 0.0], [-1.554, -0.897, 24.964]], "at_a_height_of_0.3_ang": ["B 0.000 0.000 0.000", "N -1.379 -0.796 -0.544", "N 0.000 1.592 -0.544", "N 1.379 -0.796 -0.544", "N 0.000 0.000 1.691", "Al 1.531 0.884 2.450", "Al 0.000 -1.768 2.450", "Al -1.531 0.884 2.450", "Al -1.513 -0.874 -2.478", "Al 0.000 1.748 -2.478", "Al 1.514 -0.874 -2.478", "Al 1.537 2.636 -0.001", "Al 3.052 0.013 -0.001", "Al -1.514 -2.650 -0.001", "Al 1.515 -2.649 -0.001", "Al -3.052 0.013 -0.001", "Al -1.537 2.636 -0.001"], "at_the_reference": ["B 0.000 0.000 0.000", "N 0.000 0.000 1.651", "N -1.377 -0.795 -0.560", "N 1.377 -0.795 -0.560", "N 0.000 1.590 -0.560", "Al -1.534 -0.886 2.393", "Al 1.534 -0.886 2.393", "Al 0.000 1.771 2.393", "Al -1.511 -0.873 -2.485", "Al 1.511 -0.873 -2.485", "Al 0.000 1.745 -2.485", "Al 1.542 2.635 -0.031", "Al 3.053 0.018 -0.031", "Al -1.511 -2.653 -0.031", "Al 1.511 -2.653 -0.031", "Al -3.053 0.018 -0.031", "Al -1.542 2.635 -0.031", "N 0.000 0.000 -3.153"]}, "run_times": ["r²SCAN relaxation of the perfect crystal, in our DFT code (4 atoms): 10 s on 8 vCPUs (AMD EPYC).", "r²SCAN relaxation of a fault, with single points of it and of the perfect crystal, in our DFT code (20 atoms): 39 s on 16 vCPUs (AMD EPYC).", "a search of a guest's sites and forms on the learned potential PET-MAD (240 atoms): 136 s on 16 vCPUs (AMD EPYC).", "r²SCAN runs of the wide cell without a guest, in our DFT code, 2 runs (240 atoms): 15 to 79 s each on 16 vCPUs (AMD EPYC, AMD EPYC 9R45).", "r²SCAN relaxation and single point of a guest at one site, in our DFT code, 6 runs (240 atoms): 151 to 384 s each on 16 vCPUs (AMD EPYC 9R45, Intel Xeon, Intel Xeon 6975P-C).", "HSE06 single points on r²SCAN's structures, in our DFT code (240 atoms): 52 s on one H100.", "PBEsol search for the perfect crystal's volume, in our DFT code (4 atoms): 4 s on 8 vCPUs (AMD EPYC).", "PBEsol single points on r²SCAN's structures, in our DFT code, 4 runs (240 atoms): 77 to 131 s each on 16 vCPUs (AMD EPYC, Intel Xeon, Intel Xeon Platinum 8488C)."]}